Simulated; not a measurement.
{"formula": "Ba3LaRhO6", "space_group": "R-3c", "property": "effective masses", "method": {"name": "r²SCAN without spin–orbit coupling or phonons, as the bare bands' conductivity masses, averaged over each edge's carriers at 300 K", "program": "The DFT code and BoltzTraP2 26.3.1"}, "notes": ["A carrier's mass is the harmonic mean over directions.", "The distance to the next band is the least at one k-point, among the states within 0.1 eV of the edge.", "Coordinates of k are in the reciprocal axes of the conventional cell.", "The remaining notes are on the crystal's structure and ground state.", "In our tests on compounds of Rh, Ir, Pd, Pt or Au with oxygen or a halogen, the gap in r²SCAN was typically 30 to 50% narrower than HSE06's, which may itself be too wide."], "caution": "Some of these results are doubtful; see the notes after them.", "values": {"electron_mass_mₑ": 2.0, "electron_masses_by_direction_mₑ": {"in the ab plane": 3.2, "along c": 1.2}, "electron_density_of_states_mass_mₑ": 6.5, "effective_density_of_conduction_states_at_300_K_per_cm3": 4.1e+20, "conduction_bottom_at": "near k = (0.41, 0, 0.14)", "distance_to_the_next_conduction_band_eV": 0.03, "hole_mass_mₑ": 5.0, "hole_masses_by_direction_mₑ": {"in the ab plane": 6.9, "along c": 3.2}, "hole_density_of_states_mass_mₑ": 8.6, "effective_density_of_valence_states_at_300_K_per_cm3": 6.3e+20, "valence_top_at": "zone-boundary point k = (0.5, 0.5, 0)", "distance_to_the_next_valence_band_eV": 0.0}, "structure": {"cell": {"a": 10.356, "c": 11.926}, "sites": [["Ba", "18e", 0.3692, 0, 0.25], ["La", "6a", 0, 0, 0.25], ["Rh", "6b", 0, 0, 0], ["O", "36f", 0.0203, 0.1736, 0.3934]], "relaxed_in": "r²SCAN", "starting_structure": "a guess, made by putting other elements into another crystal's structure, and relaxing or resizing it with learned potentials"}, "ground_state": {"method": "r²SCAN", "program": "dft", "energy_above_hull_meV_per_atom": 0, "magnetic_order": "none"}, "notes_on_the_results": {"notes": ["HSE06 puts the conduction bottom near k = (0.25, 0.25, 0), so the electrons' masses may differ from these."], "on_the_method": {"known_error": "We have no test on bands as narrow as its holes', whose masses depend strongly on the functional, and whose real carriers often hop as small polarons."}}, "run_times": {"this_property": ["r²SCAN single point with band energies, 5 runs (22 atoms, 32 k-points): from 10 s (bands at 26 k-points) to 66 s (bands at 320 k-points) on 16 vCPUs (AMD EPYC), summing to 2.9 min.", "r²SCAN single point with band energies (22 atoms, 32 k-points, bands at 1 k-point): 12 s on 4 vCPUs (AMD EPYC).", "BoltzTraP2, band interpolation and Boltzmann transport (22 atoms, 11 bands, 415 irreducible k-points): 6 s on 4 vCPUs (AMD EPYC).", "Together these used 47 vCPU-minutes."]}}